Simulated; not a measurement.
{"series": "O replaced by 2 F (1/6 for each (1×1) cell), on bare (110) faces of the class: oxide", "what_changes": "the material, and with it the slab's cell and thickness", "about": "These values are gathered from the members' own records, and the series may have further members that aren't given here. A pair of members is compared in the methods that have both. The methods disagree on it if two put it in opposite orders, each by more than any stated margin, and it's otherwise too close to tell if one is within that margin. Signs are counted likewise. A percentage is null where the mean size is within the margin. Agreement between methods doesn't show that they're right.", "quantities": [{"quantity": "the mean energy of O(surface) + 2 HF(g) → 2 F(surface) + H₂O(g), in eV", "methods_and_checks": ["r²SCAN+rVV10, on the lowest structures that a search on learned potentials and DFT's relaxations found. A mean or a change counts from the starting surface. RPBE, rev-vdW-DF2 and HSE06 are single points on the r²SCAN+rVV10 structures and lattice, and of those only rev-vdW-DF2 has dispersion. The cell keeps the untreated lattice, so a modified layer can be strained. Energies have no zero-point, thermal or spin–orbit terms, and none is a barrier. These values haven't been checked against measurements."], "members": [{"member": "bare rutile GeO₂(110), at 0.9 per nm²", "note": "The added atoms lie on the surface, and break none of its back bonds.", "r²SCAN+rVV10": -1.68, "RPBE": -1.01, "rev-vdW-DF2": -1.34, "HSE06": -1.38}, {"member": "bare rutile SnO₂(110), at 0.8 per nm²", "note": "The added atoms lie on the surface, and break none of its back bonds.", "r²SCAN+rVV10": -2.18, "RPBE": -1.51, "rev-vdW-DF2": -1.79, "HSE06": -1.9}, {"member": "bare rutile TiO₂(110), at 0.9 per nm²", "note": "Back bonds broken in the cell, besides those of the atoms that were exchanged: 1. Added atoms that lie beneath a neighbour: 0.", "r²SCAN+rVV10": -2.06, "RPBE": -1.51, "rev-vdW-DF2": -1.81, "HSE06": -1.82}], "agreement": {"margin": 0.03, "all methods": {"on_each_member's_sign": {"agree": 3, "disagree": 0}, "on_each_pair's_order": {"agree": 2, "disagree": 0, "too_close_to_tell": 1}}, "RPBE against r²SCAN+rVV10": {"on_each_member's_sign": {"agree": 3, "disagree": 0}, "on_each_pair's_order": {"agree": 2, "disagree": 0, "too_close_to_tell": 1}, "mean_difference": 0.63, "mean_absolute_difference_as_percent_of_the_mean_size": 31.9, "mean_absolute_difference_in_changes_between_members_as_percent_of_their_mean_size": 24.0}, "rev-vdW-DF2 against r²SCAN+rVV10": {"on_each_member's_sign": {"agree": 3, "disagree": 0}, "on_each_pair's_order": {"agree": 2, "disagree": 0, "too_close_to_tell": 1}, "mean_difference": 0.327, "mean_absolute_difference_as_percent_of_the_mean_size": 16.6, "mean_absolute_difference_in_changes_between_members_as_percent_of_their_mean_size": 28.0}, "HSE06 against r²SCAN+rVV10": {"on_each_member's_sign": {"agree": 3, "disagree": 0}, "on_each_pair's_order": {"agree": 3, "disagree": 0}, "mean_difference": 0.273, "mean_absolute_difference_as_percent_of_the_mean_size": 13.9, "mean_absolute_difference_in_changes_between_members_as_percent_of_their_mean_size": 12.0}}}, {"quantity": "the rise of the vacuum level over the slab's inside, in eV", "methods_and_checks": [{"for": ["bare rutile GeO₂(110), at 0.9 per nm²", "bare rutile SnO₂(110), at 0.8 per nm²"], "about": "r²SCAN+rVV10, on the lowest structures that a search on learned potentials and DFT's relaxations found. A mean or a change counts from the starting surface. RPBE, rev-vdW-DF2 and HSE06 are single points on the r²SCAN+rVV10 structures and lattice, and of those only rev-vdW-DF2 has dispersion. The cell keeps the untreated lattice, so a modified layer can be strained. Energies have no zero-point, thermal or spin–orbit terms, and none is a barrier. These values haven't been checked against measurements."}, {"for": ["bare rutile TiO₂(110), at 0.9 per nm²"], "about": "r²SCAN+rVV10, on the lowest structures that a search on learned potentials and DFT's relaxations found. A mean or a change counts from the starting surface. RPBE, rev-vdW-DF2 and HSE06 are single points on the r²SCAN+rVV10 structures and lattice, and of those only rev-vdW-DF2 has dispersion. The cell keeps the untreated lattice, so a modified layer can be strained. Energies have no zero-point, thermal or spin–orbit terms, and none is a barrier. These values haven't been checked against measurements. A rebuilt layer's shift of levels depends on the structure that its search ended in, which all the methods share. In 76 such layers a second search moved it by a mean 22% (0.24 eV) in r²SCAN+rVV10, and by up to 2 eV, with a change of sign. It moved 78 plain overlayers' shifts by a mean 4%, and seven of those by 0.05 to 0.5 eV."}], "members": [{"member": "bare rutile GeO₂(110), at 0.9 per nm²", "r²SCAN+rVV10": 0.24, "RPBE": 0.24, "rev-vdW-DF2": 0.23, "HSE06": 0.25}, {"member": "bare rutile SnO₂(110), at 0.8 per nm²", "r²SCAN+rVV10": 0.29, "RPBE": 0.3, "rev-vdW-DF2": 0.3, "HSE06": 0.3}, {"member": "bare rutile TiO₂(110), at 0.9 per nm²", "r²SCAN+rVV10": 0.3, "RPBE": 0.3, "rev-vdW-DF2": 0.29, "HSE06": 0.32}], "agreement": {"margin": 0.03, "all methods": {"on_each_member's_sign": {"agree": 3, "disagree": 0}, "on_each_pair's_order": {"agree": 2, "disagree": 0, "too_close_to_tell": 1}}, "RPBE against r²SCAN+rVV10": {"on_each_member's_sign": {"agree": 3, "disagree": 0}, "on_each_pair's_order": {"agree": 2, "disagree": 0, "too_close_to_tell": 1}, "mean_difference": 0.00333, "mean_absolute_difference_as_percent_of_the_mean_size": 1.2, "mean_absolute_difference_in_changes_between_members_as_percent_of_their_mean_size": 16.7}, "rev-vdW-DF2 against r²SCAN+rVV10": {"on_each_member's_sign": {"agree": 3, "disagree": 0}, "on_each_pair's_order": {"agree": 2, "disagree": 0, "too_close_to_tell": 1}, "mean_difference": -0.00333, "mean_absolute_difference_as_percent_of_the_mean_size": 3.6, "mean_absolute_difference_in_changes_between_members_as_percent_of_their_mean_size": 33.3}, "HSE06 against r²SCAN+rVV10": {"on_each_member's_sign": {"agree": 3, "disagree": 0}, "on_each_pair's_order": {"agree": 2, "disagree": 0, "too_close_to_tell": 1}, "mean_difference": 0.0133, "mean_absolute_difference_as_percent_of_the_mean_size": 4.8, "mean_absolute_difference_in_changes_between_members_as_percent_of_their_mean_size": 16.7}}}]}